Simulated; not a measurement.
{"reaction": "Ta(CH3)3Cl2 + SiCl3 → Ta(CH3)3Cl + SiCl4", "what": "Abstraction in the gas: SiCl3 takes Cl from Ta.", "about": "One reaction of two uncharged molecules in the gas. The first is a precursor for atomic layer or chemical vapour deposition, a fragment of one or the product of its earlier exchanges, and the other a co-reactant, etchant, by-product or radical that it may meet. Such reactions run where doses overlap, and are only analogues of those on a surface. The reaction was listed by rule, so the same pair may react faster in another way, and its molecules may never have been made. Each is taken as a monomer, though some, such as BH3 and many of Al's, dimerise. Formulas show which atoms are joined, and no multiple bonds.", "method": {"program": "PySCF 2.15.1, in Gaussian basis sets with density fitting. Elements beyond Kr have scalar-relativistic core potentials, and lighter ones no relativity.", "search": "The learned potential OrbMol-v2 searched each molecule's shapes, conformers and spins. It sought the path from random guesses with the bonds half made, and by drawing the free molecules together, and followed each saddle down on both sides. Isomers of one complex are taken to interconvert freely.", "structures": "The lowest few forms of each molecule and the lowest path's saddles were relaxed in ωB97X-D3(BJ), in def2-TZVP with def2-SVP on C and H. So were that path's intermediates, and the reactants' complex and the deepest one where the potential binds them by over 34 kJ/mol, in one whole spin. That functional also gave the harmonic vibrations (by finite differences), the dipoles, the Mayer bond orders and the Hirshfeld charges, whose free atoms are spherical, spin-restricted Hartree–Fock ones.", "energies": "Single points on those structures in def2-TZVPD, with no counterpoise correction. ωB97M-V is the main method, and each molecule has the spin that is lowest in it. Open shells are unrestricted, and so is a singlet saddle, pair's complex or molecule with a partly filled d shell, where ωB97X-D3(BJ) finds that lower. Those states were tested for stability only in that functional, from which the others start. The d⁰ molecules of Cr, Ru and Os were tested too, unless a doubt says otherwise, but are taken as open shells only where all four functionals prefer that by 8 kJ/mol or more, since exact exchange favours it. Other singlet molecules are restricted and untested. r²SCAN has no exact exchange, and usually puts barriers too low. Spin–orbit coupling is left out, but for the levels of free O, OH and halogen atoms, which are from separate first-order PBE0 runs in our DFT code.", "CCSD(T)": "On restricted Hartree–Fock orbitals with a frozen core, in def2-TZVPP, plus MP2's change on going to def2-QZVPP. It isn't extrapolated to a complete basis. Transition metals' outer s and p shells, and the d shells of Ga to Br and In to I, are correlated in these valence bases with no counterpoise correction, which overbinds their saddles and complexes (by up to 26 kJ/mol, or 39%, in a few tests in MP2).", "thermal_terms": "Ideal gases at 1 bar, of rigid rotors with unscaled harmonic vibrations, each in one conformer. The entropy of modes under about 100 cm⁻¹ is damped by Grimme's formula. All the methods share these terms.", "rates": "Transition-state theory from the free reactants over each saddle, with Eckart's tunnelling. That is in series with their meeting, as hard spheres 5 Å across, and with the products' parting, by detailed balance with such a meeting (or for a single product, with its falling apart at kT/h). They're forward rates, in the limit of high pressure, with any complex in a steady state. An error of 10 kJ/mol changes one eightfold at 300 °C. The shared entropies' error can be tenfold too, and isn't in the spread."}, "known_errors": ["Against measurements on small molecules, ωB97M-V missed three of our five marks. Its reaction enthalpies are off by 7 kJ/mol on average (8%) in 27 cases with no transition metal, which passed, and by 20 (24%) in 14 with one, which missed. Its 16 rates of abstraction are off threefold on average, which passed. Its 12 other rates are off twentyfold, and their changes between like cases by 106%, which missed. The worst are its only two of transition metals: Ti(NMe2)4 with NH3 is ten million times too slow, for no known reason, and Fe(CO)4 with H2, which changes spin, 20,000 times too fast. Its 20 activation energies are off by 7 kJ/mol (42%), which missed. In that order CCSD(T), which lacks that Ti case, is off by 6%, 16%, elevenfold, eightfold and 21%. Four more cases have no calculated rate. Nearly all the rates are of silanes and germanes, and none is of Mo, W, Ru, Rh or Ir, nor of an exchange between centres, a silylation, an addition to an oxo or a transfer of O.", "In 47 random cases with a rate, most of them small, a separate search from other random starts gave one over ten times higher in 1 (2%), by 300,000 times, and over ten times lower in 2.", "DFT refines only the potential's lowest saddle for a stage, unless that fails. "], "molecules": {"Ta(CH3)3Cl2": {"spin": "singlet", "reacting_bonds": ["Ta–Cl 2.33 Å, order 1.11"], "charges_e": ["Ta +0.68"], "dipole_D": 0.05, "symmetry_number": 6}, "SiCl3": {"spin": "doublet", "dipole_D": 0.59, "symmetry_number": 3}, "Ta(CH3)3Cl": {"spin": "doublet", "charges_e": ["Ta +0.62"], "dipole_D": 1.71, "symmetry_number": 1}, "SiCl4": {"spin": "singlet", "reacting_bonds": ["Si–Cl 2.02 Å, order 1.25"], "charges_e": ["Si +0.34"], "dipole_D": 0.01, "symmetry_number": 12}}, "reaction_enthalpy_at_298_K_kJ_mol": {"ωB97M-V": -46.5, "PW6B95-D3(BJ)": -25.1, "PBE0-D3(BJ)": -26.3, "r²SCAN-D4": -13.0, "CCSD(T)": -29.3, "range": "33.5 kJ/mol, 119% of their mean size", "signs": "agree"}, "of_which_zero_point_kJ_mol": -5.2, "reaction_entropy_at_298_K_J_mol_K": 8.6, "ωB97M-V_reaction_free_energy_at_1_bar_kJ_mol": {"100 °C": -50.2, "200 °C": -51.9, "300 °C": -53.8, "400 °C": -55.8}, "paths": [{"whole_spin": "doublet", "tries": 168, "path": "The lowest that one search found. A lower one may exist.", "another_search": "Those tries were in two searches, and the other's path is 7.5 powers of ten slower at 300 °C in ωB97M-V.", "stages": [{"no_barrier": "On the potential the free reactants can fall together into the products' complex with no barrier. ωB97X-D3(BJ) single points at 17 places on that approach, from -2 to -40 kJ/mol over those molecules in their lowest spins, show none over 4 kJ/mol, though one between two of them wouldn't show, and that functional and basis tend to bind more than ωB97M-V does."}], "lowest_complexes_found": [{"what": "an intermediate with both the old and the new bonds, off the path that was found", "enthalpy_over_the_free_reactants_at_298_K_kJ_mol": {"ωB97M-V": -19.4, "PW6B95-D3(BJ)": -26.4, "PBE0-D3(BJ)": -20.7, "r²SCAN-D4": -8.1, "range": "18.3 kJ/mol, 98% of their mean size", "signs": "agree"}, "entropy_at_298_K_J_mol_K": -179.8, "parting": ["Ta–Cl 2.57 Å, order 0.53"], "forming": ["Si–Cl 2.28 Å, order 0.70"], "other_bonds_between_the_two": ["Ta–Si 2.69 Å, order 0.55", "Ta–Cl 3.15 Å, order 0.17"], "charge_on_the_first_reactants_atoms_e": 0.0, "spin_on_them": 0.64}]}], "rates": {"caution": "Some of these results are doubtful; see the notes after them.", "no_saddle": "The methods enter only by the reaction's free energy, so their agreement says nothing of the rate's error.", "°C": [100, 200, 300, 400], "log10_rate_constant_cm3_per_molecule_and_s": {"ωB97M-V": [-9.6, -9.6, -9.5, -9.5], "PW6B95-D3(BJ)": [-9.6, -9.6, -9.5, -9.5], "PBE0-D3(BJ)": [-9.6, -9.6, -9.5, -9.5], "r²SCAN-D4": [-9.6, -9.6, -9.6, -9.5], "CCSD(T)": [-9.6, -9.6, -9.5, -9.5], "range": [0.0, 0.0, 0.1, 0.0]}, "ωB97M-V_log10_chance_per_collision": [0.0, 0.0, 0.0, 0.0], "ωB97M-V_limited_at_300_°C_by": "the reactants' meeting, so this is only a ceiling, and the need to line up can make the real rate far lower", "notes_on_the_results": {"caution": ["The other search's path has a saddle, whose enthalpy in ωB97M-V is +24 kJ/mol over the free reactants, and gives a log10 rate constant of -17.1 at 300 °C. The path here may go through as narrow a pass, whose entropy its ceiling leaves out, so the real rate may be as low as that."]}}, "doubts": ["An open 5d shell has strong spin–orbit coupling, which is left out, and can move these energies by tens of kJ/mol.", "Some of these results are doubtful; see the notes after them."], "notes_on_the_results": {"doubts": ["The other search's path has a saddle, whose enthalpy in ωB97M-V is +24 kJ/mol over the free reactants, and gives a log10 rate constant of -17.1 at 300 °C. The path here may go through as narrow a pass, whose entropy its ceiling leaves out, so the real rate may be as low as that."]}, "run_times": ["search over shapes, conformers and spins, with the learned potential OrbMol-v2, 4 runs (4 to 15 atoms): 10 to 43 s each on 4 vCPUs (AMD EPYC, Intel Xeon).", "ωB97X-D3(BJ) relaxations and vibrations, and single points in four functionals, in PySCF, 3 runs (5 to 15 atoms): 105 to 650 s each on 8 vCPUs (AMD EPYC).", "ωB97X-D3(BJ) relaxations and vibrations, and single points in four functionals, in PySCF (4 atoms): 217 s on 4 vCPUs (AMD EPYC).", "search for a reaction's path, with the learned potential OrbMol-v2, 2 runs (19 atoms): 527 to 626 s each on 16 vCPUs (AMD EPYC, Intel Xeon).", "ωB97X-D3(BJ) saddle search and vibrations, and single points in four functionals, in PySCF (19 atoms): 4,517 s on 16 vCPUs (AMD EPYC).", "ωB97X-D3(BJ) relaxation of a complex, its vibrations, and single points in four functionals, in PySCF, 2 runs (19 atoms): 3,676 to 4,241 s each on 16 vCPUs (AMD EPYC).", "ωB97X-D3(BJ) single points along a path, in PySCF (19 atoms): 1,752 s on 16 vCPUs (AMD EPYC).", "CCSD(T) in a triple-zeta basis, and MP2 in that and a quadruple-zeta one, in PySCF, 2 runs (14 to 15 atoms): 2,307 to 5,292 s each on 16 vCPUs (AMD EPYC).", "CCSD(T) in a triple-zeta basis, and MP2 in that and a quadruple-zeta one, in PySCF, 2 runs (4 to 5 atoms): 164 to 302 s each on 8 vCPUs (AMD EPYC)."]}